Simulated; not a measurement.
{"series": "The ideal strength of diamond-cubic crystals in compression along [1 1 1]", "what_changes": "the crystal", "about": "These values are gathered from the members' own records, and the series may have further members that aren't given here. A pair of members is compared in the methods that have both. The methods disagree on it if two put it in opposite orders, each by more than any stated margin, and it's otherwise too close to tell if one is within that margin. Signs are counted likewise. A percentage is null where the mean size is within the margin. Agreement between methods doesn't show that they're right.", "quantities": [{"quantity": "the peak stress, in GPa", "methods_and_checks": ["The ideal strength is the first peak of the true stress against the engineering strain, along a path that keeps the cell's periodicity and the symmetry that the load leaves. It is an upper bound for a crystal with no defects, and real ones usually fail far below it. Each functional followed its own path in VASP 6.6.1 (a patched build), but any value of HSE06's is an estimate from a single point. Values of this sort haven't been checked against measurements."], "members": [{"member": "diamond-cubic C", "r2SCAN": 549.2, "PBEsol": 520.4, "RPBE": 497.7, "HSE06": 559.0}, {"member": "diamond-cubic Si", "note": "HSE06's estimate is rough, since on its coarser k-mesh the same estimate of r²SCAN's own stress is 11% off.", "r2SCAN": 31.3, "PBEsol": 22.1, "RPBE": 25.0, "HSE06": 29.0}, {"member": "diamond-cubic Ge", "note": "HSE06's estimate is rough, since on its coarser k-mesh the same estimate of r²SCAN's own stress is 11% off.", "r2SCAN": 22.3, "PBEsol": 17.0, "RPBE": 16.8, "HSE06": 24.9}], "agreement": {"margin": 0.2, "all methods": {"on_each_member's_sign": {"agree": 3, "disagree": 0}, "on_each_pair's_order": {"agree": 3, "disagree": 0}}, "PBEsol against r2SCAN": {"on_each_member's_sign": {"agree": 3, "disagree": 0}, "on_each_pair's_order": {"agree": 3, "disagree": 0}, "mean_difference": -14.4, "mean_absolute_difference_as_percent_of_the_mean_size": 7.2, "mean_absolute_difference_in_changes_between_members_as_percent_of_their_mean_size": 4.5}, "RPBE against r2SCAN": {"on_each_member's_sign": {"agree": 3, "disagree": 0}, "on_each_pair's_order": {"agree": 3, "disagree": 0}, "mean_difference": -21.1, "mean_absolute_difference_as_percent_of_the_mean_size": 10.5, "mean_absolute_difference_in_changes_between_members_as_percent_of_their_mean_size": 8.7}, "HSE06 against r2SCAN": {"on_each_member's_sign": {"agree": 3, "disagree": 0}, "on_each_pair's_order": {"agree": 3, "disagree": 0}, "mean_difference": 3.37, "mean_absolute_difference_as_percent_of_the_mean_size": 2.4, "mean_absolute_difference_in_changes_between_members_as_percent_of_their_mean_size": 2.3}}}, {"quantity": "the strain at the peak, in per cent", "methods_and_checks": ["The ideal strength is the first peak of the true stress against the engineering strain, along a path that keeps the cell's periodicity and the symmetry that the load leaves. It is an upper bound for a crystal with no defects, and real ones usually fail far below it. Each functional followed its own path in VASP 6.6.1 (a patched build), but any value of HSE06's is an estimate from a single point. Values of this sort haven't been checked against measurements."], "members": [{"member": "diamond-cubic C", "r2SCAN": 27.2, "PBEsol": 26.7, "RPBE": 27.1}, {"member": "diamond-cubic Si", "note": "HSE06's estimate is rough, since on its coarser k-mesh the same estimate of r²SCAN's own stress is 11% off.", "r2SCAN": 20.0, "PBEsol": 18.0, "RPBE": 18.0}, {"member": "diamond-cubic Ge", "note": "HSE06's estimate is rough, since on its coarser k-mesh the same estimate of r²SCAN's own stress is 11% off.", "r2SCAN": 17.4, "PBEsol": 15.0, "RPBE": 16.0}], "agreement": {"margin": 2.0, "all methods": {"on_each_member's_sign": {"agree": 3, "disagree": 0}, "on_each_pair's_order": {"agree": 2, "disagree": 0, "too_close_to_tell": 1}}, "PBEsol against r2SCAN": {"on_each_member's_sign": {"agree": 3, "disagree": 0}, "on_each_pair's_order": {"agree": 3, "disagree": 0}, "mean_difference": -1.63, "mean_absolute_difference_as_percent_of_the_mean_size": 7.6, "mean_absolute_difference_in_changes_between_members_as_percent_of_their_mean_size": 19.4}, "RPBE against r2SCAN": {"on_each_member's_sign": {"agree": 3, "disagree": 0}, "on_each_pair's_order": {"agree": 2, "disagree": 0, "too_close_to_tell": 1}, "mean_difference": -1.17, "mean_absolute_difference_as_percent_of_the_mean_size": 5.4, "mean_absolute_difference_in_changes_between_members_as_percent_of_their_mean_size": 19.4}}}]}